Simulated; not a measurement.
{"series": "Wet etching by HF₂⁻, with 2 further water molecules: Si–CH₃, with OH or F on the centre", "what_changes": "the number of F groups on the centre", "about": "These values are gathered from the members' own records, and the series may have further members that aren't given here. A pair of members is compared in the methods that have both. The methods disagree on it if two put it in opposite orders, each by more than any stated margin, and it's otherwise too close to tell if one is within that margin. Signs are counted likewise. A percentage is null where the mean size is within the margin. Agreement between methods doesn't show that they're right.", "quantities": [{"quantity": "the free-energy barrier at 25 °C, in kJ/mol, as the largest rise from the separate reactants, their complex or an intermediate", "methods_and_checks": ["Each cluster is a free molecule, whose name gives the bond that breaks after a dash, or as atoms 1 and 2 of its SMILES, and one step's rate isn't a film's etch rate. The functionals' values are def2-TZVPD single points by PySCF 2.15.1, in SMD water unless another continuum is named, on B3LYP-D4's structures, which a learned potential proposed, and with B3LYP-D4's vibrations. Any CCSD(T) is Psi4 1.11's DLPNO, with MP2's correction to the basis limit and ωB97M-V's solvation. The separate reactants are the cluster alone, and the etchant with its waters, each at 1 mol/L but for water, which is pure. Every method's barrier is along the path whose top is the lowest found by ωB97M-V, though it may start from a minimum beside that path, and every method's highest free energy is on that same path, which needn't be the lowest by the other methods. These calculations missed their check against measurements. ωB97M-V's barriers are 13 kJ/mol (17%) off on average for molecules in water, and order 49 of 53 clearly different pairs rightly, but its differences are about as far off as the measured ones are large. Against films' etch rates it's 27 kJ/mol (30%) off for Si, Ge and their compounds, and 44 (54%) too low for metals' oxides. It orders only 24 of 35 clear pairs of films rightly, and wrongly makes nitride faster than silica in dilute HF, and Ge slower than Si in H₂O₂."], "members": [{"member": "Si(OH)₃–CH₃", "note": "Associative. Its record lists a doubt.", "ωB97M-V": 159.0, "PBE0-D3(BJ)": 162.9, "r²SCAN-D4": 144.6, "LC-ωPBE-D3(BJ)": 170.7, "CCSD(T)": 165.9, "ωB97M-V in C-PCM": 163.0}, {"member": "SiF₃–CH₃", "note": "Associative.", "ωB97M-V": 124.7, "PBE0-D3(BJ)": 132.5, "r²SCAN-D4": 108.1, "LC-ωPBE-D3(BJ)": 136.3, "CCSD(T)": 138.8, "ωB97M-V in C-PCM": 128.6}], "agreement": {"margin": 4.0, "all methods": {"on_each_member's_sign": {"agree": 2, "disagree": 0}, "on_each_pair's_order": {"agree": 1, "disagree": 0}}, "PBE0-D3(BJ) against ωB97M-V": {"on_each_member's_sign": {"agree": 2, "disagree": 0}, "on_each_pair's_order": {"agree": 1, "disagree": 0}, "mean_difference": 5.85, "mean_absolute_difference_as_percent_of_the_mean_size": 4.1, "mean_absolute_difference_in_changes_between_members_as_percent_of_their_mean_size": 11.4}, "r²SCAN-D4 against ωB97M-V": {"on_each_member's_sign": {"agree": 2, "disagree": 0}, "on_each_pair's_order": {"agree": 1, "disagree": 0}, "mean_difference": -15.5, "mean_absolute_difference_as_percent_of_the_mean_size": 10.9, "mean_absolute_difference_in_changes_between_members_as_percent_of_their_mean_size": 6.4}, "LC-ωPBE-D3(BJ) against ωB97M-V": {"on_each_member's_sign": {"agree": 2, "disagree": 0}, "on_each_pair's_order": {"agree": 1, "disagree": 0}, "mean_difference": 11.6, "mean_absolute_difference_as_percent_of_the_mean_size": 8.2, "mean_absolute_difference_in_changes_between_members_as_percent_of_their_mean_size": 0.3}, "CCSD(T) against ωB97M-V": {"on_each_member's_sign": {"agree": 2, "disagree": 0}, "on_each_pair's_order": {"agree": 1, "disagree": 0}, "mean_difference": 10.5, "mean_absolute_difference_as_percent_of_the_mean_size": 7.4, "mean_absolute_difference_in_changes_between_members_as_percent_of_their_mean_size": 21.0}, "ωB97M-V in C-PCM against ωB97M-V": {"on_each_member's_sign": {"agree": 2, "disagree": 0}, "on_each_pair's_order": {"agree": 1, "disagree": 0}, "mean_difference": 3.95, "mean_absolute_difference_as_percent_of_the_mean_size": 2.8, "mean_absolute_difference_in_changes_between_members_as_percent_of_their_mean_size": 0.3}}}, {"quantity": "the path's highest free energy above the separate reactants at 25 °C, in kJ/mol", "methods_and_checks": ["Each cluster is a free molecule, whose name gives the bond that breaks after a dash, or as atoms 1 and 2 of its SMILES, and one step's rate isn't a film's etch rate. The functionals' values are def2-TZVPD single points by PySCF 2.15.1, in SMD water unless another continuum is named, on B3LYP-D4's structures, which a learned potential proposed, and with B3LYP-D4's vibrations. Any CCSD(T) is Psi4 1.11's DLPNO, with MP2's correction to the basis limit and ωB97M-V's solvation. The separate reactants are the cluster alone, and the etchant with its waters, each at 1 mol/L but for water, which is pure. Every method's barrier is along the path whose top is the lowest found by ωB97M-V, though it may start from a minimum beside that path, and every method's highest free energy is on that same path, which needn't be the lowest by the other methods. These calculations missed their check against measurements. ωB97M-V's barriers are 13 kJ/mol (17%) off on average for molecules in water, and order 49 of 53 clearly different pairs rightly, but its differences are about as far off as the measured ones are large. Against films' etch rates it's 27 kJ/mol (30%) off for Si, Ge and their compounds, and 44 (54%) too low for metals' oxides. It orders only 24 of 35 clear pairs of films rightly, and wrongly makes nitride faster than silica in dilute HF, and Ge slower than Si in H₂O₂."], "members": [{"member": "Si(OH)₃–CH₃", "ωB97M-V": 159.0, "PBE0-D3(BJ)": 162.9, "r²SCAN-D4": 144.6, "LC-ωPBE-D3(BJ)": 170.7, "CCSD(T)": 165.9, "ωB97M-V in C-PCM": 163.0}, {"member": "SiF₃–CH₃", "ωB97M-V": 124.7, "PBE0-D3(BJ)": 132.5, "r²SCAN-D4": 108.1, "LC-ωPBE-D3(BJ)": 136.3, "CCSD(T)": 138.8, "ωB97M-V in C-PCM": 128.6}], "agreement": {"margin": 4.0, "all methods": {"on_each_member's_sign": {"agree": 2, "disagree": 0}, "on_each_pair's_order": {"agree": 1, "disagree": 0}}, "PBE0-D3(BJ) against ωB97M-V": {"on_each_member's_sign": {"agree": 2, "disagree": 0}, "on_each_pair's_order": {"agree": 1, "disagree": 0}, "mean_difference": 5.85, "mean_absolute_difference_as_percent_of_the_mean_size": 4.1, "mean_absolute_difference_in_changes_between_members_as_percent_of_their_mean_size": 11.4}, "r²SCAN-D4 against ωB97M-V": {"on_each_member's_sign": {"agree": 2, "disagree": 0}, "on_each_pair's_order": {"agree": 1, "disagree": 0}, "mean_difference": -15.5, "mean_absolute_difference_as_percent_of_the_mean_size": 10.9, "mean_absolute_difference_in_changes_between_members_as_percent_of_their_mean_size": 6.4}, "LC-ωPBE-D3(BJ) against ωB97M-V": {"on_each_member's_sign": {"agree": 2, "disagree": 0}, "on_each_pair's_order": {"agree": 1, "disagree": 0}, "mean_difference": 11.6, "mean_absolute_difference_as_percent_of_the_mean_size": 8.2, "mean_absolute_difference_in_changes_between_members_as_percent_of_their_mean_size": 0.3}, "CCSD(T) against ωB97M-V": {"on_each_member's_sign": {"agree": 2, "disagree": 0}, "on_each_pair's_order": {"agree": 1, "disagree": 0}, "mean_difference": 10.5, "mean_absolute_difference_as_percent_of_the_mean_size": 7.4, "mean_absolute_difference_in_changes_between_members_as_percent_of_their_mean_size": 21.0}, "ωB97M-V in C-PCM against ωB97M-V": {"on_each_member's_sign": {"agree": 2, "disagree": 0}, "on_each_pair's_order": {"agree": 1, "disagree": 0}, "mean_difference": 3.95, "mean_absolute_difference_as_percent_of_the_mean_size": 2.8, "mean_absolute_difference_in_changes_between_members_as_percent_of_their_mean_size": 0.3}}}]}